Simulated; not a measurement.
{"formula": "Hf4NiPt3", "space_group": "Pm", "property": "Bader charges", "method": {"name": "r²SCAN, with Bader's analysis of the density", "program": "our DFT code", "known_error": "In our tests on over 100 crystals, our DFT code's and VASP's mean charges of an element differed by 0.01 e in the median, and by about 0.3 e at most, in perchlorates, where our DFT code's match a calculation with all the electrons."}, "notes": ["Sites are numbered by element in the order of the structure's list, and are given only where an element's atoms differ by 0.05 e or more.", "A Bader charge is not an oxidation state: in a salt it's usually smaller, and in an alloy it also counts how the atoms share the space.", "Our own script averages the atoms' charges, and gives any maximum of the density on a bond between two like atoms of a non-metal or metalloid to those atoms.", "Electrons between the atoms, as in an electride, count as an atom's unless the density has a maximum there.", "The values leave out spin–orbit coupling."], "structure": {"cell": {"a": 5.378, "b": 4.294, "c": 6.258, "beta": 90.55}, "sites": [["Hf", "1a", 0, 0, 0], ["Hf", "1a", 0.2245, 0, 0.5085], ["Hf", "1b", 0.5067, 0.5, 0.8508], ["Hf", "1b", 0.7126, 0.5, 0.3629], ["Ni", "1a", 0.699, 0, 0.637], ["Pt", "1a", 0.5241, 0, 0.1317], ["Pt", "1b", 0.0075, 0.5, 0.7205], ["Pt", "1b", 0.1966, 0.5, 0.2269]], "relaxed_in": "r²SCAN", "starting_structure": "a guess, made by putting other elements into another crystal's structure, and relaxing or resizing it with learned potentials"}, "values": {"mean_charges_e": {"Hf": 1.75, "Ni": -1.19, "Pt": -1.94}, "charges_of_unlike_sites_e": {"Hf1": 1.82, "Hf2": 1.72, "Hf3": 1.73, "Hf4": 1.75, "Pt1": -1.92, "Pt2": -2.08, "Pt3": -1.82}, "mean_basin_volumes_Å3": {"Hf": 13.5, "Ni": 17.7, "Pt": 24.2}}, "ground_state": {"method": "r²SCAN", "program": "our DFT code", "energy_above_hull_meV_per_atom": 29, "magnetic_order": "none"}, "run_times": {"this_property": ["Our DFT code, r²SCAN single point with Bader charges (8 atoms, 588 k-points): 35 s on 16 vCPUs (AMD EPYC)."]}}